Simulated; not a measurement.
{"formula": "Fr2PtH6", "space_group": "Fm-3m", "property": "effective masses", "method": {"name": "r²SCAN without spin–orbit coupling or phonons, as the bare bands' conductivity masses, averaged over each edge's carriers at 300 K", "program": "The DFT code and BoltzTraP2 26.3.1", "known_error": "In our tests against HSE06 with spin–orbit coupling, r²SCAN's mean masses were 8% off for the electrons of 12 semiconductors and 13% off for the holes of nine, which were mostly too light."}, "notes": ["The distance to the next band is the least at one k-point, among the states within 0.1 eV of the edge.", "Spin–orbit coupling on its heavy atoms can change the masses markedly.", "Spin–orbit coupling splits a degenerate valence top, and in our tests on nine cubic crystals made the holes' density-of-states mass 1.8 times lighter.", "The remaining notes are on the crystal's structure and ground state.", "Nearly all the compounds of Fr from which the hull is built are copies of like elements' compounds, so a missing competing phase is likelier than usual.", "The gap in r²SCAN is typically 20 to 30% too narrow, by our tests."], "structure": {"cell": {"a": 9.158}, "sites": [["Fr", "8c", 0.25, 0.25, 0.25], ["Pt", "4a", 0, 0, 0], ["H", "24e", 0.1793, 0, 0]], "relaxed_in": "r²SCAN", "starting_structure": "a guess, made by putting other elements into another crystal's structure, with its cell estimated from like compounds, by learned potentials and a fit to DFT's volumes"}, "values": {"electron_mass_mₑ": 1.1, "electron_density_of_states_mass_mₑ": 2.6, "effective_density_of_conduction_states_at_300_K_per_cm3": 1e+20, "conduction_bottom_at": "X", "distance_to_the_next_conduction_band_eV": 1.56, "hole_mass_mₑ": 2.4, "hole_density_of_states_mass_mₑ": 11, "effective_density_of_valence_states_at_300_K_per_cm3": 8.9e+20, "valence_top_at": "X", "distance_to_the_next_valence_band_eV": 0.0}, "ground_state": {"method": "r²SCAN", "program": "dft", "energy_above_hull_meV_per_atom": 0, "magnetic_order": "none"}, "notes_on_the_results": {"notes": ["Two bands meet at the valence top, to within 5 meV."]}, "run_times": {"this_property": ["r²SCAN single point with band energies, 2 runs (9 atoms, 4×4×4 k-mesh): 4 s (bands at 20 k-points) and 8 s (bands at 106 k-points) on 4 vCPUs (AMD EPYC).", "r²SCAN single point with band energies, 3 runs (9 atoms, 4×4×4 k-mesh): from 3 s (bands at 145 k-points) to 8 s (bands at 320 k-points) on 16 vCPUs (AMD EPYC), summing to 16 s.", "BoltzTraP2, band interpolation and Boltzmann transport (9 atoms, 4 bands, 247 irreducible k-points): 5 s on 4 vCPUs (Intel Xeon).", "Together these used 5.4 vCPU-minutes."]}}